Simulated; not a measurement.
{"formula": "Sr2AuAl7", "space_group": "P4mm", "property": "plasma frequency and Fermi velocity", "method": {"name": "r²SCAN", "program": "The DFT code and BoltzTraP2 26.3.1", "known_error": "In our tests on 28 metals, its plasma frequencies missed the measured ones by 13% in the median and were mostly too high, most of all in the magnets Fe and FeSn, at 1.7 and 2.6 times the measured."}, "notes": ["BoltzTraP2 interpolated the bands from 243 irreducible k-points. The sums over the Fermi surface are at 300 K, without spin–orbit coupling. The plasma frequency is Drude's, unscreened. All electrons are taken to have one mean free path λ, which isn't calculated. Correlations that make electrons heavier are left out."], "caution": "The crystal's structure or ground state is in some doubt; see the notes after the results.", "values": {"plasma_frequency_eV": 3.96, "rms_fermi_velocity_1e5_m_per_s": 7.01, "resistivity_times_mean_free_path_1e-16_ohm_m2": 23.5, "lowest_plasma_frequency_eV": 2.0, "highest_plasma_frequency_eV": 4.64, "resistivity_times_mean_free_path_along_best_axis_1e-16_ohm_m2": 17.8, "resistivity_times_mean_free_path_along_worst_axis_1e-16_ohm_m2": 66.0}, "structure": {"cell": {"a": 4.343, "c": 11.492}, "sites": [["Sr", "1a", 0, 0, 0], ["Sr", "1b", 0.5, 0.5, 0.4958], ["Au", "1a", 0, 0, 0.378], ["Al", "1a", 0, 0, 0.6019], ["Al", "1b", 0.5, 0.5, 0.1115], ["Al", "1b", 0.5, 0.5, 0.8815], ["Al", "2c", 0.5, 0, 0.2505], ["Al", "2c", 0.5, 0, 0.7439]], "relaxed_in": "r²SCAN", "starting_structure": "a guess, made by putting other elements into another crystal's structure, and relaxing or resizing it with learned potentials"}, "ground_state": {"method": "r²SCAN", "program": "dft", "energy_above_hull_meV_per_atom": 0, "magnetic_order": "none"}, "notes_on_the_results": {"notes": ["The plasma frequency is 4.64 eV in the ab plane and 2.00 along c, with a root mean square of 3.96. On their own k-mesh, these sums have 0.27 states per eV and atom at the Fermi level.", "The resistivity times λ is 17.8 × 10⁻¹⁶ Ω m² in the ab plane and 66.0 along c, with a harmonic mean of 23.5.", "The remaining notes are on the crystal's structure and ground state.", "Learned potentials relaxed some other structures of this formula and put them higher, and DFT didn't calculate them, so one may still be lower."]}, "run_times": {"this_property": ["r²SCAN single point with band energies (10 atoms, 196 k-points, bands at 45 k-points): 25 s on 4 vCPUs (AMD EPYC).", "r²SCAN single point with band energies, 4 runs (10 atoms, 196 k-points): from 11 s (bands at 105 k-points) to 15 s (bands at 320 k-points) on 16 vCPUs (AMD EPYC), summing to 55 s.", "BoltzTraP2, band interpolation and Boltzmann transport, 3 runs (10 atoms): from 5 s (5 bands, 45 irreducible k-points) to 7 s (6 bands, 105 irreducible k-points) on 4 vCPUs (Intel Xeon), summing to 17 s.", "Together these used 17 vCPU-minutes."]}}